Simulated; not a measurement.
{"formula": "Ca5Sb2As", "space_group": "Pnma", "property": "Bader charges", "method": {"name": "r²SCAN+rVV10, with Bader's analysis of the density", "program": "our DFT code", "known_error": "In our tests on over 100 crystals, our DFT code's and VASP's mean charges of an element differed by 0.01 e in the median, and by about 0.3 e at most, in perchlorates, where our DFT code's match a calculation with all the electrons."}, "notes": ["Sites are numbered by element in the order of the structure's list, and are given only where an element's atoms differ by 0.05 e or more.", "A Bader charge is not an oxidation state: in a salt it's usually smaller, and in an alloy it also counts how the atoms share the space.", "Our own script averages the atoms' charges, and gives any maximum of the density on a bond between two like atoms of a non-metal or metalloid to those atoms.", "The values leave out spin–orbit coupling.", "The remaining notes are on the crystal's structure and ground state.", "r²SCAN+rVV10 can choose the wrong magnetic order, or give one to a crystal that really has none."], "caution": "The crystal's structure or ground state is in some doubt; see the notes after the results.", "structure": {"cell": {"a": 12.34, "b": 9.287, "c": 8.107}, "sites": [["Ca", "4c", 0.0034, 0.25, 0.0426], ["Ca", "4c", 0.2176, 0.25, 0.3316], ["Ca", "4c", 0.2945, 0.25, 0.8605], ["Ca", "8d", 0.0721, 0.0389, 0.6872], ["Sb", "8d", 0.1712, 0.5118, 0.0678], ["As", "4c", 0.4846, 0.25, 0.0748]], "relaxed_in": "r²SCAN+rVV10", "starting_structure": "a guess, made by putting other elements into another crystal's structure, and relaxing or resizing it with learned potentials"}, "values": {"mean_charges_e": {"Ca": 1.34, "Sb": -2.12, "As": -2.13}, "charges_of_unlike_sites_e": {"Ca1": 1.3, "Ca2": 1.4, "Ca3": 1.36, "Ca4": 1.32}, "mean_basin_volumes_Å3": {"Ca": 16.0, "Sb": 51.9, "As": 43.9}, "electrons_outside_the_atoms_per_formula_unit": 0.32}, "ground_state": {"method": "r²SCAN+rVV10", "program": "our DFT code", "energy_above_hull_meV_per_atom": 0, "magnetic_order": "ferromagnetic", "kind_of_order_is_decided_in_this_method": false}, "notes_on_the_results": {"notes": ["The density has maxima away from the nuclei, whose 0.32 electrons per formula unit belong to no atom.", "The basins leave out 2% of the cell, where the density is under 0.001 electrons per bohr³ or belongs to no atom.", "The remaining notes are on the crystal's structure and ground state.", "The magnetic order is undecided, since a rougher run with opposed spins, which are slight within the atomic spheres, ended near or below parallel spins and wasn't followed up.", "Where a spin is spread over several atoms, as here, the gap in r²SCAN+rVV10 was typically about half of HSE06's in our tests."]}, "run_times": {"this_property": ["Our DFT code, r²SCAN+rVV10 single point with Bader charges (32 atoms, 54 k-points, spin-polarised): 2.7 min on 16 vCPUs (Intel Xeon)."]}}